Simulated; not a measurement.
{"material": "Fd-3m La₂Sn₂O₇(100) on P4/mmm TlAlF₄(001)", "family": "junctions of semiconductors and insulators", "design": {"substrate": "TlAlF4", "film": "La2Sn2O7", "fit": 1}, "method": "One abrupt interface between two stoichiometric slabs in vacuum, at 0 K, with the film strained to the substrate. Indices are on the axes of each space group's standard setting. Each crystal was relaxed beforehand in r²SCAN+rVV10 in VASP. The learned potential PET-MAD ranked its faces and endings, and with D3 chose the arrangement, and but for magnetic metals and some other magnets set the film's thinning and inner displacements and each slab's far face, which DFT holds as they are. r²SCAN+rVV10 in our DFT code (PAW, 480 eV, dipole correction) relaxed up to 6 Å on each side of the interface, and the same atoms of each slab alone, for up to three pairs of endings. The values are those of the pair with the highest work of separation less the cost of its two cuts, which is the potential's less what the bare slabs gain in DFT. Band edges are those of the unstrained bulk crystals in HSE06, plus any spin–orbit shift from r²SCAN in VASP, lined up by the atoms' potentials in each slab's middle, and followed to the interface along any field there.", "check_against_measurements": {"summary": "The valence offsets were compared with published measurements on 103 pairs, whatever face was measured, and the conduction offsets on 40, many of them derived from measured gaps. They were 0.91 and 0.93 eV off (root mean square). Half of the valence offsets were within 0.38 eV, but 19 missed by over 1 eV, and the worst by 3.9 eV. Sorted afterwards, those with a face that is said to be made neutral by a partly filled plane, or with a warning of a field, did no better than predicting no change, and those with a gap of over 6 eV were about 1.2 eV off. The work and the dipole are unchecked. About a fifth of the library was added after this comparison: most of its magnets, ordered alloys and semimetals, every crystal of over 24 atoms, and those with Pr, Nd or a noble gas.", "properties": {"valence offset": {"bar": "missed, with a mean error in a change of 0.92 eV, against a bar of 0.35 and 1.76 for predicting no change", "least_change_taken_as_resolved": "0.95 eV"}, "conduction offset": {"bar": "missed, with a mean error in a change of 0.70 eV, against a bar of 0.35 and 1.42 for predicting no change", "least_change_taken_as_resolved": "0.95 eV"}}}, "known_limit": "Our DFT code often warns that a k-mesh, which is shifted off Γ, lacks the crystal's symmetry. For 107 bulk crystals with that warning, the HSE06 gaps were within 0.1 eV of VASP's. Its effect on the slabs is untested.", "warnings": ["Nothing tests how far the two crystals would react in time, or whether this interface could be grown. Other faces, endings or oxygen contents can give very different values."], "caution": "Some of these results are doubtful; see the notes after them.", "substrate": {"formula": "TlAlF4", "space_group": "P4/mmm", "lattice_lengths_A": [3.623, 3.623, 6.263], "face": "(001)", "cells_in_the_ending": 2, "outer_planes_before_relaxing": "Tl, F₂ at 1.4 Å", "on_the_relaxed_bare_face": "each element's outermost atom lies at a depth of 0.0 Å for Tl, 0.9 Å for F and 2.6 Å for Al", "hse06_gap_eV": 5.26, "r2scan_rvv10_gap_without_spin_orbit_coupling_eV": 4.67, "spin_orbit_coupling_included": true, "bare_ionisation_energy_eV": 6.8, "bare_electron_affinity_eV": 1.54}, "film": {"formula": "La2Sn2O7", "space_group": "Fd-3m", "lattice_lengths_A": [10.705, 10.705, 10.705], "face": "(100)", "cells_in_the_ending": 1, "outer_planes_before_relaxing": "LaSn, O at 0.9 Å, O₅ at 1.3 Å, O at 1.8 Å (the cut goes through a plane of La₂Sn₂, and leaves it partly filled, with LaSn)", "on_the_relaxed_bare_face": "each element's outermost atom lies at a depth of 0.0 Å for O, 1.1 Å for La and 1.5 Å for Sn", "note": "The lattice lengths are the unstrained crystal's, and the bare levels the strained film's.", "hse06_gap_eV": 4.44, "r2scan_rvv10_gap_without_spin_orbit_coupling_eV": 3.54, "spin_orbit_coupling_included": true, "bare_ionisation_energy_eV": 6.93, "bare_electron_affinity_eV": 2.49}, "fit": "1 cell of La₂Sn₂O₇(100) on 4 of TlAlF₄(001), with [01-1] along [010], in 52.5 Å² and 149 atoms; the film is strained by −4.3% and −4.3% in the plane and +3.9% along its normal", "values": {"valence_offset_eV": 1.1, "conduction_offset_eV": 0.27, "work_of_separation_J_per_m2": 0.92, "shortest_distance_across_A": 2.18, "interface_dipole_eV": 1.22, "alignment": "staggered (type II), with the lower conduction edge in TlAlF₄ and the higher valence edge in La₂Sn₂O₇"}, "standard_errors": {"valence_offset_eV": 0.07, "conduction_offset_eV": 0.07, "interface_dipole_eV": 0.07}, "definitions": {"valence_offset_eV": "The film's valence edge less the substrate's.", "conduction_offset_eV": "The film's conduction edge less the substrate's.", "work_of_separation_J_per_m2": "The energy to part the interface into two relaxed slabs, with the film still strained.", "shortest_distance_across_A": "The shortest distance between an atom of the substrate and one of the film.", "interface_dipole_eV": "How far joining raises the film's levels against the substrate's, from where a common vacuum level puts them.", "standard_errors": "Rough allowances for tied endings, a field in a slab, charge in r²SCAN's bands or a semimetal's gap on the k-mesh. They aren't statistical, and leave out the method's own error."}, "search": ["the learned potential PET-MAD, with D3's dispersion, relaxed 30 placings of 3 pairs of endings, and has a work of separation of 1.53 J/m² for this one", "TlAlF₄(001) is made neutral by a partly filled outer plane, and ends, before relaxing and in 2 cells of its face, in Tl, F₂ at 1.4 Å", "La₂Sn₂O₇ ends, before relaxing and in one cell of its face, in LaSn, O at 0.9 Å, O₅ at 1.3 Å, O at 1.8 Å (the cut goes through a plane of La₂Sn₂, and leaves it partly filled, with LaSn)"], "other_endings": ["in the same DFT with La₂Sn₂O₇ ending in O, LaSn at 1.3 Å, O at 2.2 Å, O₄ at 2.7 Å (the cut goes through a plane of O₅, and leaves it partly filled, with O), which ranks 0.40 J/m² behind: valence offset +0.59 eV, conduction offset −0.24 eV, dipole +0.53 eV and work of separation 1.02 J/m², with a bare ionisation energy of 6.75 eV for La₂Sn₂O₇ and Sn–F nearest across (its joined cell's furthest atom, of Tl, moved 4.14 Å; less sure, for a rearranged joined cell)", "in the same DFT with La₂Sn₂O₇ ending in O₂, LaSn at 1.3 Å, O at 2.2 Å, O₃ at 2.7 Å (the cut goes through a plane of O₅, and leaves it partly filled, with O₂), which ranks 1.20 J/m² behind: valence offset −2.22 eV, conduction offset −3.04 eV, dipole −0.08 eV and work of separation 0.18 J/m², with a bare ionisation energy of 8.94 eV for La₂Sn₂O₇ and O–Tl nearest across (its joined cell's furthest atom, of Tl, moved 0.57 Å)"], "bonding": "shortest distance across 2.18 Å (O–Tl, the film's atom first); contacts within 1.17 times their covalent radii and 0.7 Å of both atoms' shortest: O–Tl 7.6 per nm² at 2.18–2.35 Å, La–F 7.6 per nm² at 2.56–2.64 Å", "structure": {"cell_A": [[0.0, 7.246, 0.0], [-7.246, 0.0, 0.0], [0.0, 0.0, 51.2]], "symbols": "Tl F F Al F F Al F F F F Tl Tl F F Al F F Al F F F F Tl Tl F F Al F F Al F F F F Tl Tl F F Al F F Al F F F F Tl Tl F F Al F F Al F F F F Tl Tl F F Al F F Al F F F F Tl La Sn O O O O O O O La La Sn Sn O O O O O O O La La Sn Sn O O O O O O O La La Sn Sn O O O O O O O La La Sn Sn O O O O O O O La La Sn Sn O O O O O O O La La Sn Sn O O O O O O O La Sn", "substrate_atoms": 72, "positions_from_the_learned_potential_A": [[-7.24, 0.0, 6.78], [-1.82, 5.45, 7.67], [-1.81, 1.79, 7.67], [-1.81, 5.43, 9.43], [-7.24, 5.76, 9.42], [-5.73, 3.62, 9.47], [-1.81, 1.81, 9.43], [-7.24, 1.49, 9.44], [-1.52, 3.62, 9.43], [-1.8, 5.42, 11.2], [-1.81, 1.83, 11.2], [0.0, 0.0, 12.57], [0.0, 3.62, 12.57], [-1.81, 5.43, 13.93], [-1.81, 1.81, 13.93], [-1.81, 5.43, 15.7], [0.0, 5.43, 15.7], [-5.43, 3.62, 15.7], [-1.81, 1.81, 15.7], [0.0, 1.81, 15.7], [-1.81, 3.62, 15.7], [-1.81, 5.43, 17.47], [-1.81, 1.81, 17.47], [0.0, 0.0, 18.83], [0.0, 3.62, 18.83], [-1.57, 5.59, 20.23], [-1.57, 1.66, 20.23], [-1.82, 5.43, 21.96], [-0.02, 5.59, 22.35], [-5.66, 3.62, 21.75], [-1.83, 1.81, 21.96], [-0.02, 1.65, 22.35], [-1.61, 3.62, 21.77], [-2.24, 5.19, 23.67], [-2.23, 2.05, 23.67], [-0.08, 3.62, 24.91], [-3.62, 3.62, 6.78], [-5.44, 1.82, 7.67], [-5.43, 5.41, 7.67], [-5.43, 1.81, 9.43], [-3.62, 2.13, 9.42], [-2.11, 0.0, 9.47], [-5.43, 5.43, 9.43], [-3.62, 5.12, 9.44], [-5.14, 0.0, 9.43], [-5.42, 1.8, 11.2], [-5.44, 5.45, 11.2], [-3.62, 3.62, 12.57], [-3.62, 0.0, 12.57], [-5.43, 1.81, 13.93], [-5.43, 5.43, 13.93], [-5.43, 1.81, 15.7], [-3.62, 1.81, 15.7], [-1.81, 0.0, 15.7], [-5.43, 5.43, 15.7], [-3.62, 5.43, 15.7], [-5.43, 0.0, 15.7], [-5.43, 1.81, 17.47], [-5.43, 5.43, 17.47], [-3.62, 3.62, 18.83], [-3.62, 0.0, 18.83], [-5.69, 1.59, 20.28], [-5.69, 5.66, 20.29], [-5.44, 1.81, 22.01], [-3.64, 1.96, 21.6], [-2.02, 7.24, 22.14], [-5.44, 5.43, 22.01], [-3.63, 5.28, 21.61], [-5.24, 7.24, 22.3], [-5.06, 2.13, 23.71], [-5.06, 5.12, 23.71], [-3.56, 7.24, 25.08], [-2.02, 4.9, 44.29], [-5.63, 1.77, 44.42], [-5.64, 7.16, 43.81], [-2.02, 6.96, 43.61], [-4.14, 2.21, 43.22], [-0.06, 5.08, 43.15], [-3.97, 5.07, 43.15], [-7.12, 2.22, 43.22], [-2.01, 3.45, 42.48], [-3.8, 7.22, 42.13], [-0.24, 7.23, 42.13], [-0.18, 3.63, 41.76], [-3.84, 3.63, 41.75], [-5.63, 3.63, 40.88], [-5.64, 7.24, 40.64], [-3.53, 5.12, 40.39], [-0.48, 2.12, 40.41], [-3.54, 2.12, 40.41], [-0.5, 5.12, 40.39], [-2.02, 7.24, 40.0], [-5.64, 1.76, 39.14], [-5.64, 5.48, 39.14], [-2.01, 5.45, 39.08], [-2.01, 1.79, 39.1], [-2.01, 3.62, 38.19], [-5.64, 3.62, 37.69], [-0.52, 5.75, 37.69], [-3.5, 1.49, 37.69], [-0.52, 1.49, 37.69], [-3.5, 5.75, 37.69], [-5.64, 7.24, 37.2], [-0.2, 3.62, 36.3], [-3.83, 3.62, 36.3], [-3.82, 7.24, 36.3], [-0.2, 7.24, 36.3], [-2.01, 7.24, 35.4], [-2.01, 3.62, 34.91], [-7.13, 1.49, 34.91], [-4.15, 5.75, 34.91], [-7.13, 5.75, 34.91], [-4.15, 1.49, 34.91], [-5.64, 3.62, 34.42], [-2.01, 5.43, 33.52], [-2.01, 1.81, 33.52], [-5.64, 1.81, 33.52], [-5.64, 5.43, 33.52], [-5.64, 7.24, 32.62], [-2.01, 7.24, 32.13], [-4.15, 2.13, 32.13], [-7.13, 5.11, 32.13], [-4.15, 5.11, 32.13], [-7.13, 2.13, 32.13], [-2.01, 3.62, 31.63], [-3.85, 7.24, 30.72], [-0.18, 7.24, 30.71], [-0.19, 3.62, 30.75], [-3.84, 3.62, 30.74], [-5.64, 3.62, 29.82], [-5.63, 7.24, 29.26], [-3.52, 5.12, 29.38], [-0.52, 2.12, 29.4], [-3.52, 2.12, 29.38], [-0.52, 5.12, 29.4], [-2.04, 7.24, 28.89], [-5.63, 1.85, 27.85], [-5.63, 5.38, 27.86], [-2.01, 5.42, 28.04], [-2.01, 1.82, 28.04], [-2.03, 3.62, 27.19], [-5.45, 3.62, 26.39], [-0.5, 5.78, 26.71], [-3.49, 1.58, 26.6], [-0.5, 1.47, 26.71], [-3.49, 5.67, 26.6], [-5.67, 0.0, 25.74], [-3.51, 3.62, 25.24], [-0.4, 7.25, 25.34]], "relaxed_positions_A": [[-7.24, 0.0, 6.78], [-1.82, 5.45, 7.67], [-1.81, 1.79, 7.67], [-1.81, 5.43, 9.43], [-7.24, 5.76, 9.42], [-5.73, 3.62, 9.47], [-1.81, 1.81, 9.43], [-7.24, 1.49, 9.44], [-1.52, 3.62, 9.43], [-1.8, 5.42, 11.2], [-1.81, 1.83, 11.2], [0.0, 0.0, 12.57], [0.0, 3.62, 12.57], [-1.81, 5.43, 13.93], [-1.81, 1.81, 13.93], [-1.81, 5.43, 15.7], [0.0, 5.43, 15.7], [-5.43, 3.62, 15.7], [-1.81, 1.81, 15.7], [0.0, 1.81, 15.7], [-1.81, 3.62, 15.7], [-1.81, 5.43, 17.47], [-1.81, 1.81, 17.47], [0.0, 0.0, 18.83], [0.0, 3.62, 18.83], [-1.58, 5.57, 20.22], [-1.59, 1.68, 20.22], [-1.84, 5.43, 21.95], [-0.03, 5.6, 22.33], [-5.68, 3.62, 21.77], [-1.84, 1.81, 21.95], [-0.03, 1.64, 22.33], [-1.62, 3.62, 21.8], [-2.25, 5.22, 23.67], [-2.24, 2.03, 23.67], [-0.08, 3.62, 24.96], [-3.62, 3.62, 6.78], [-5.44, 1.82, 7.67], [-5.43, 5.41, 7.67], [-5.43, 1.81, 9.43], [-3.62, 2.13, 9.42], [-2.11, 0.0, 9.47], [-5.43, 5.43, 9.43], [-3.62, 5.12, 9.44], [-5.14, 0.0, 9.43], [-5.42, 1.8, 11.2], [-5.44, 5.45, 11.2], [-3.62, 3.62, 12.57], [-3.62, 0.0, 12.57], [-5.43, 1.81, 13.93], [-5.43, 5.43, 13.93], [-5.43, 1.81, 15.7], [-3.62, 1.81, 15.7], [-1.81, 0.0, 15.7], [-5.43, 5.43, 15.7], [-3.62, 5.43, 15.7], [-5.43, 0.0, 15.7], [-5.43, 1.81, 17.47], [-5.43, 5.43, 17.47], [-3.62, 3.62, 18.83], [-3.62, 0.0, 18.83], [-5.7, 1.6, 20.28], [-5.7, 5.64, 20.28], [-5.45, 1.81, 22.0], [-3.64, 1.98, 21.6], [-2.04, 7.24, 22.12], [-5.45, 5.43, 22.0], [-3.65, 5.26, 21.6], [-5.24, 7.24, 22.27], [-5.07, 2.11, 23.71], [-5.07, 5.14, 23.71], [-3.58, 7.24, 25.09], [-2.01, 4.9, 44.28], [-5.62, 1.77, 44.41], [-5.63, 7.16, 43.8], [-2.01, 6.97, 43.6], [-4.13, 2.21, 43.21], [-0.06, 5.09, 43.14], [-3.96, 5.08, 43.15], [-7.11, 2.22, 43.21], [-2.0, 3.45, 42.47], [-3.79, 7.22, 42.12], [-0.23, 7.23, 42.12], [-0.17, 3.63, 41.75], [-3.83, 3.63, 41.75], [-5.63, 3.63, 40.87], [-5.63, 7.24, 40.63], [-3.52, 5.12, 40.39], [-0.47, 2.12, 40.4], [-3.53, 2.12, 40.4], [-0.49, 5.12, 40.38], [-2.01, 7.25, 39.99], [-5.63, 1.76, 39.14], [-5.63, 5.48, 39.13], [-2.0, 5.45, 39.07], [-2.0, 1.8, 39.09], [-2.0, 3.62, 38.18], [-5.63, 3.62, 37.68], [-0.51, 5.75, 37.68], [-3.49, 1.49, 37.68], [-0.51, 1.49, 37.68], [-3.49, 5.75, 37.68], [-5.63, 7.24, 37.19], [-0.19, 3.62, 36.29], [-3.82, 3.62, 36.29], [-3.82, 7.24, 36.29], [-0.19, 7.24, 36.29], [-2.0, 7.24, 35.4], [-2.0, 3.62, 34.9], [-7.12, 1.49, 34.9], [-4.14, 5.75, 34.9], [-7.12, 5.75, 34.9], [-4.14, 1.49, 34.9], [-5.63, 3.62, 34.41], [-2.0, 5.43, 33.51], [-2.0, 1.81, 33.51], [-5.63, 1.81, 33.51], [-5.63, 5.43, 33.51], [-5.63, 7.24, 32.61], [-2.0, 7.24, 32.12], [-4.14, 2.13, 32.12], [-7.12, 5.11, 32.12], [-4.14, 5.11, 32.12], [-7.12, 2.13, 32.12], [-2.0, 3.62, 31.63], [-3.84, 7.24, 30.73], [-0.17, 7.24, 30.72], [-0.18, 3.62, 30.75], [-3.83, 3.62, 30.74], [-5.63, 3.62, 29.81], [-5.62, 7.24, 29.23], [-3.51, 5.12, 29.37], [-0.5, 2.12, 29.38], [-3.51, 2.12, 29.37], [-0.5, 5.12, 29.38], [-2.03, 7.24, 28.87], [-5.62, 1.85, 27.87], [-5.62, 5.39, 27.87], [-2.0, 5.41, 28.04], [-2.0, 1.83, 28.04], [-2.03, 3.62, 27.18], [-5.45, 3.62, 26.38], [-0.5, 5.77, 26.68], [-3.48, 1.58, 26.58], [-0.5, 1.47, 26.68], [-3.48, 5.66, 26.58], [-5.65, -0.0, 25.78], [-3.51, 3.62, 25.22], [-0.38, 7.24, 25.34]], "largest_force_eV_per_A": 0.073}, "notes_on_the_results": {"warnings": ["TlAlF₄'s bare levels, and so the dipole, are those of its partly filled plane, and may be far from a real surface's. So may the line-up, where the crystals hardly bond.", "The slab of La₂Sn₂O₇ carries a field, by which its levels are put 0.45 eV lower at the interface than in its middle. The values are less sure for that.", "In the slab of La₂Sn₂O₇, the elements' potentials have shifted from the bulk's by amounts that differ by 0.40 eV, and their mean places its edges.", "Alone, the slab of La₂Sn₂O₇ has states deep in its gap, as a face that isn't fully reconstructed does. Its bare levels, the dipole and the work may therefore be far from a real surface's, and so may the line-up where the crystals hardly bond.", "The joined cell has next to no gap in r²SCAN, so the offsets depend on how the states there are filled.", "Alone, the slab of La₂Sn₂O₇ has rearranged, moving an atom of O by 2.7 Å. Its bare levels are that slab's, and the work is measured against it."]}, "run_times": ["structure search with the learned potential PET-MAD and D3 (149 atoms): 408 s on 16 vCPUs (Intel Xeon).", "r²SCAN+rVV10 potentials and edges of a bulk crystal in our DFT code, 2 runs (6 to 22 atoms): 4 to 7 s each on 16 vCPUs (AMD EPYC).", "HSE06 band edges of a bulk crystal in our DFT code (6 atoms): 8 s on 16 vCPUs (Intel Xeon).", "HSE06 band edges of a bulk crystal in our DFT code (22 atoms): 20 s on 60 vCPUs (AMD EPYC).", "r²SCAN+rVV10 relaxation of a slab in our DFT code, 6 runs (72 to 149 atoms): 51 to 335 s each on 16 vCPUs (AMD EPYC, Intel Xeon).", "r²SCAN+rVV10 single point of a slab in our DFT code, 7 runs (72 to 149 atoms): 44 to 297 s each on 16 vCPUs (AMD EPYC).", "r²SCAN+rVV10 relaxation of a slab in our DFT code (77 atoms): 329 s on 16 vCPUs (Intel Xeon)."]}